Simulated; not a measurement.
{"series": "Paramagnetic pairs with a vacancy of In in zinc-blende InP, at the charge +1", "what_changes": "its partner (a small v is a vacancy)", "about": "These values are gathered from the members' own records, and the series may have further members that aren't given here. A pair of members is compared in the methods that have both. The methods disagree on it if two put it in opposite orders, each by more than any stated margin, and it's otherwise too close to tell if one is within that margin. Signs are counted likewise. A percentage is null where the mean size is within the margin. Agreement between methods doesn't show that they're right.", "quantities": [{"quantity": "the principal hyperfine coupling of ¹¹⁵In, for the shell and along the axis where it's largest in HSE06, in MHz", "methods_and_checks": ["These are calculated by DFT in VASP, in HSE06, a dielectric-dependent PBE0, r²SCAN and PBEsol, all at HSE06's static structure, with no spin–orbit coupling. Even in the hybrids, a small isotropic part can be off by tens of per cent or more for that reason, as each record's tests on radicals show. Each cell has one k-point. For the same spin density a coupling goes as 1/S. Against measured couplings, HSE06's median error in size was 7% for nuclei other than transition-metal guests' own, which passed our check, and 39% for those, which missed it: d³ and d⁵ ions were too small, and the d⁷ and d⁸ ions of Co, Ni and Cu too large."], "members": [{"member": "H_i, S = 1/2", "note": "has opposed spins; perhaps not the lowest state", "HSE06": -122.0}, {"member": "v_P, S = 1/2", "HSE06": -118.0, "DD-PBE0": -104.0, "r²SCAN": -104.0, "PBEsol": -78.1}]}, {"quantity": "the principal hyperfine coupling of ³¹P, for the shell and along the axis where it's largest in HSE06, in MHz", "methods_and_checks": ["These are calculated by DFT in VASP, in HSE06, a dielectric-dependent PBE0, r²SCAN and PBEsol, all at HSE06's static structure, with no spin–orbit coupling. Even in the hybrids, a small isotropic part can be off by tens of per cent or more for that reason, as each record's tests on radicals show. Each cell has one k-point. For the same spin density a coupling goes as 1/S. Against measured couplings, HSE06's median error in size was 7% for nuclei other than transition-metal guests' own, which passed our check, and 39% for those, which missed it: d³ and d⁵ ions were too small, and the d⁷ and d⁸ ions of Co, Ni and Cu too large."], "members": [{"member": "H_i, S = 1/2", "note": "has opposed spins; perhaps not the lowest state", "HSE06": 648.0}, {"member": "v_P, S = 1/2", "HSE06": 756.0, "DD-PBE0": 657.0, "r²SCAN": 802.0, "PBEsol": 579.0}]}]}